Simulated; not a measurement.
{"formula": "Sc2WC3", "space_group": "Pbam", "property": "plasma frequency and Fermi velocity", "method": {"name": "r²SCAN", "program": "The DFT code and BoltzTraP2 26.3.1", "known_error": "In our tests on 28 metals, its plasma frequencies missed the measured ones by 13% in the median and were mostly too high, most of all in the magnets Fe and FeSn, at 1.7 and 2.6 times the measured."}, "notes": ["BoltzTraP2 interpolated the bands from 876 irreducible k-points. The sums over the Fermi surface are at 300 K, without spin–orbit coupling. The plasma frequency is Drude's, unscreened. All electrons are taken to have one mean free path λ, which isn't calculated. Correlations that make electrons heavier are left out."], "values": {"plasma_frequency_eV": 2.68, "rms_fermi_velocity_1e5_m_per_s": 3.07, "resistivity_times_mean_free_path_1e-16_ohm_m2": 23.3, "lowest_plasma_frequency_eV": 1.8, "highest_plasma_frequency_eV": 3.21, "resistivity_times_mean_free_path_along_best_axis_1e-16_ohm_m2": 17.1, "resistivity_times_mean_free_path_along_worst_axis_1e-16_ohm_m2": 46.9}, "structure": {"cell": {"a": 5.903, "b": 14.558, "c": 3.343}, "sites": [["Sc", "2a", 0, 0, 0], ["Sc", "2d", 0, 0.5, 0.5], ["Sc", "4g", 0.1341, 0.3195, 0], ["W", "4h", 0.1948, 0.1538, 0.5], ["C", "4g", 0.1734, 0.5883, 0], ["C", "4h", 0.1164, 0.778, 0.5], ["C", "4h", 0.1471, 0.8852, 0.5]], "relaxed_in": "r²SCAN", "starting_structure": "a guess, made by putting other elements into another crystal's structure, and relaxing or resizing it with learned potentials"}, "ground_state": {"method": "r²SCAN", "program": "dft", "energy_above_hull_meV_per_atom": 92, "magnetic_order": "none"}, "notes_on_the_results": {"notes": ["The plasma frequency is 3.21 eV along c, 2.84 along a and 1.80 along b, with a root mean square of 2.68. On their own k-mesh, these sums have 0.35 states per eV and atom at the Fermi level.", "The resistivity times λ is 17.1 × 10⁻¹⁶ Ω m² along c, 20.5 along a and 46.9 along b, with a harmonic mean of 23.3."]}, "run_times": {"this_property": ["r²SCAN single point with band energies, 7 runs (24 atoms, 160 k-points): from 9 s (bands at 64 k-points) to 56 s (bands at 320 k-points) on 16 vCPUs, summing to 3.8 min.", "BoltzTraP2, band interpolation and Boltzmann transport, 4 runs (24 atoms, 8 bands): from 2 s (64 irreducible k-points) to 5 s (876 irreducible k-points) on 4 vCPUs (AMD EPYC), summing to 13 s.", "Together these used 62 vCPU-minutes."]}}